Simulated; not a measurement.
{"material": "I-42d CuAlSe₂(101) on Pbcm CaNb₂O₄(100)", "family": "junctions of semiconductors and insulators", "design": {"substrate": "CaNb2O4", "film": "CuAlSe2", "fit": 1}, "method": "One abrupt interface between two stoichiometric slabs in vacuum, at 0 K, with the film strained to the substrate. Indices are on the axes of each space group's standard setting. Each crystal was relaxed beforehand in r²SCAN+rVV10 in VASP. The learned potential PET-MAD ranked its faces and endings, and with D3 chose the arrangement, and but for magnetic metals and some other magnets set the film's thinning and inner displacements and each slab's far face, which DFT holds as they are. r²SCAN+rVV10 in our DFT code (PAW, 480 eV, dipole correction) relaxed up to 6 Å on each side of the interface, and the same atoms of each slab alone, for up to three pairs of endings. The values are those of the pair with the highest work of separation less the cost of its two cuts, which is the potential's less what the bare slabs gain in DFT. Band edges are those of the unstrained bulk crystals in HSE06, plus any spin–orbit shift from r²SCAN in VASP, lined up by the atoms' potentials in each slab's middle, and followed to the interface along any field there.", "check_against_measurements": {"summary": "The valence offsets were compared with published measurements on 103 pairs, whatever face was measured, and the conduction offsets on 40, many of them derived from measured gaps. They were 0.91 and 0.93 eV off (root mean square). Half of the valence offsets were within 0.38 eV, but 19 missed by over 1 eV, and the worst by 3.9 eV. Sorted afterwards, those with a face that is said to be made neutral by a partly filled plane, or with a warning of a field, did no better than predicting no change, and those with a gap of over 6 eV were about 1.2 eV off. The work and the dipole are unchecked. About a fifth of the library was added after this comparison: most of its magnets, ordered alloys and semimetals, every crystal of over 24 atoms, and those with Pr, Nd or a noble gas.", "properties": {"valence offset": {"bar": "missed, with a mean error in a change of 0.92 eV, against a bar of 0.35 and 1.76 for predicting no change", "least_change_taken_as_resolved": "0.95 eV"}, "conduction offset": {"bar": "missed, with a mean error in a change of 0.70 eV, against a bar of 0.35 and 1.42 for predicting no change", "least_change_taken_as_resolved": "0.95 eV"}}}, "known_limit": "Our DFT code often warns that a k-mesh, which is shifted off Γ, lacks the crystal's symmetry. For 107 bulk crystals with that warning, the HSE06 gaps were within 0.1 eV of VASP's. Its effect on the slabs is untested.", "warnings": ["Only those faces of CaNb₂O₄ that have small cells were tried, so it may have one of lower energy.", "Nothing tests how far the two crystals would react in time, or whether this interface could be grown. Other faces, endings or oxygen contents can give very different values."], "caution": "Some of these results are doubtful; see the notes after them.", "substrate": {"formula": "CaNb2O4", "space_group": "Pbcm", "lattice_lengths_A": [5.048, 11.88, 5.831], "face": "(100)", "cells_in_the_ending": 1, "outer_planes_before_relaxing": "Nb₂, O₄ at 0.8 Å, Ca₂Nb₂ at 2.4 Å (the cut goes through a plane of O₈, and leaves it partly filled, with O₄)", "on_the_relaxed_bare_face": "each element's outermost atom lies at a depth of 0.0 Å for Nb, 0.7 Å for O and 2.3 Å for Ca", "hse06_gap_eV": 2.09, "r2scan_rvv10_gap_without_spin_orbit_coupling_eV": 1.5, "spin_orbit_coupling_included": true, "bare_ionisation_energy_eV": 4.18, "bare_electron_affinity_eV": 2.08}, "film": {"formula": "CuAlSe2", "space_group": "I-42d", "lattice_lengths_A": [5.575, 5.575, 11.013], "face": "(101)", "cells_in_the_ending": 1, "outer_planes_before_relaxing": "Cu, Se at 0.6 Å, Cu at 1.2 Å, Se at 1.9 Å", "on_the_relaxed_bare_face": "each element's outermost atom lies at a depth of 0.0 Å for Se, 0.7 Å for Cu and 2.1 Å for Al", "note": "The lattice lengths are the unstrained crystal's, and the bare levels the strained film's.", "hse06_gap_eV": 2.31, "r2scan_rvv10_gap_without_spin_orbit_coupling_eV": 1.52, "spin_orbit_coupling_included": true, "bare_ionisation_energy_eV": 5.85, "bare_electron_affinity_eV": 3.54}, "fit": "2 cells of CuAlSe₂(101) on 1 of CaNb₂O₄(100), with [010] along [001], in 69.3 Å² and 220 atoms; the film is strained by +4.6% and −3.8% in the plane and −0.9% along its normal", "values": {"valence_offset_eV": -0.74, "conduction_offset_eV": -0.52, "work_of_separation_J_per_m2": 0.98, "shortest_distance_across_A": 2.61, "interface_dipole_eV": 0.94, "alignment": "staggered (type II), with the lower conduction edge in CuAlSe₂ and the higher valence edge in CaNb₂O₄"}, "standard_errors": {"valence_offset_eV": 0.06, "conduction_offset_eV": 0.06, "interface_dipole_eV": 0.06}, "definitions": {"valence_offset_eV": "The film's valence edge less the substrate's.", "conduction_offset_eV": "The film's conduction edge less the substrate's.", "work_of_separation_J_per_m2": "The energy to part the interface into two relaxed slabs, with the film still strained.", "shortest_distance_across_A": "The shortest distance between an atom of the substrate and one of the film.", "interface_dipole_eV": "How far joining raises the film's levels against the substrate's, from where a common vacuum level puts them.", "standard_errors": "Rough allowances for tied endings, a field in a slab, charge in r²SCAN's bands or a semimetal's gap on the k-mesh. They aren't statistical, and leave out the method's own error."}, "search": ["the learned potential PET-MAD, with D3's dispersion, relaxed 32 placings of 4 pairs of endings, and has a work of separation of 1.05 J/m² for this one", "CaNb₂O₄ ends, before relaxing and in one cell of its face, in Nb₂, O₄ at 0.8 Å, Ca₂Nb₂ at 2.4 Å (the cut goes through a plane of O₈, and leaves it partly filled, with O₄)", "CuAlSe₂ ends, before relaxing and in one cell of its face, in Cu, Se at 0.6 Å, Cu at 1.2 Å, Se at 1.9 Å"], "other_endings": ["in the same DFT with CuAlSe₂ ending in Se, Al at 0.6 Å, Se at 1.2 Å, Al at 1.9 Å, which ranks 0.05 J/m² behind: valence offset −1.16 eV, conduction offset −0.94 eV, dipole +0.72 eV and work of separation 0.94 J/m², with a bare ionisation energy of 6.06 eV for CuAlSe₂ and Al–Nb nearest across (its joined cell's furthest atom, of Al, moved 1.03 Å; less sure, for a field in a slab and states deep in a bare slab's gap)", "in the same DFT with CaNb₂O₄ ending in Nb₂, O₄ at 0.8 Å, Ca₂ at 1.8 Å, Nb₂ at 2.5 Å (the cut goes through a plane of O₈, and leaves it partly filled, with O₄), which ranks 0.18 J/m² behind: valence offset −1.36 eV, conduction offset −1.14 eV, dipole +1.18 eV and work of separation 1.03 J/m², with a bare ionisation energy of 3.31 eV for CaNb₂O₄ and Cu–O nearest across (its joined cell's furthest atom, of Cu, moved 1.75 Å; less sure, for a field in a slab, states deep in a bare slab's gap and a rearranged joined cell)"], "bonding": "shortest distance across 2.61 Å (Se–O, the film's atom first); contacts within 1.17 times their covalent radii and 0.7 Å of both atoms' shortest: Cu–Nb 7.2 per nm² at 2.62–3.31 Å, Se–Nb 4.3 per nm² at 2.74–3.11 Å, Se–Ca 1.4 per nm² at 3.38 Å", "structure": {"cell_A": [[5.831, 0.0, 0.0], [0.0, 11.88, 0.0], [0.0, 0.0, 64.8]], "symbols": "Nb Nb O O O O Ca Ca Nb Nb O O O O O O O O Nb Nb Ca Ca Nb Nb O O O O O O O O Nb Nb Ca Ca Nb Nb O O O O O O O O Nb Nb Ca Ca Nb Nb O O O O O O O O Nb Nb Ca Ca Nb Nb O O O O O O O O Nb Nb Ca Ca Nb Nb O O O O O O O O Nb Nb Ca Ca Nb Nb O O O O O O O O Nb Nb Ca Ca Nb Nb O O O O O O O O Nb Nb Ca Ca Nb Nb O O O O O O O O Nb Nb Ca Ca O O O O Nb Nb Se Al Se Al Se Cu Se Cu Se Al Se Al Se Cu Se Cu Se Al Se Al Se Cu Se Cu Se Al Se Al Se Cu Se Cu Se Al Se Al Se Cu Se Cu Se Al Se Al Se Cu Se Cu Se Al Se Al Se Cu Se Cu Se Al Se Al Se Cu Se Cu Se Al Se Al Se Cu Se Cu Se Al Se Al Se Cu Se Cu", "substrate_atoms": 140, "positions_from_the_learned_potential_A": [[0.0, 8.91, 6.7], [2.92, 8.91, 6.7], [4.37, 7.62, 7.34], [1.46, 10.2, 7.35], [4.37, 10.25, 7.37], [1.46, 7.57, 7.37], [4.37, 0.11, 9.02], [1.46, 5.83, 9.02], [4.37, 8.88, 9.09], [1.46, 8.94, 9.09], [2.9, 1.63, 9.92], [0.01, 1.63, 9.92], [2.92, 4.32, 9.92], [5.82, 4.31, 9.92], [2.94, 10.24, 9.91], [5.81, 10.24, 9.91], [2.89, 7.58, 9.91], [0.02, 7.58, 9.91], [1.46, 3.02, 10.69], [4.37, 2.92, 10.69], [1.46, 11.85, 10.86], [4.37, 5.97, 10.85], [5.83, 8.91, 11.62], [2.91, 8.91, 11.62], [1.46, 1.71, 12.34], [4.37, 4.23, 12.34], [1.46, 4.27, 12.36], [4.38, 1.67, 12.35], [4.37, 7.6, 12.44], [1.46, 10.22, 12.45], [4.37, 10.18, 12.46], [1.46, 7.64, 12.46], [0.0, 2.97, 13.19], [2.92, 2.97, 13.19], [4.37, 0.04, 13.96], [1.46, 5.9, 13.96], [4.37, 8.87, 14.12], [1.46, 8.95, 14.12], [2.89, 1.64, 14.88], [0.03, 1.64, 14.88], [2.94, 4.3, 14.88], [5.8, 4.3, 14.88], [2.94, 10.24, 14.96], [5.8, 10.24, 14.96], [2.89, 7.58, 14.96], [0.03, 7.58, 14.96], [1.46, 3.01, 15.73], [4.37, 2.93, 15.73], [1.46, 11.84, 15.89], [4.37, 5.98, 15.89], [0.0, 8.91, 16.66], [2.92, 8.91, 16.66], [1.46, 1.7, 17.38], [4.37, 4.24, 17.38], [1.46, 4.28, 17.41], [4.37, 1.66, 17.41], [4.37, 7.6, 17.48], [1.46, 10.22, 17.48], [4.37, 10.18, 17.51], [1.46, 7.64, 17.51], [0.0, 2.97, 18.23], [2.92, 2.97, 18.23], [4.37, 0.04, 19.01], [1.46, 5.9, 19.01], [4.37, 8.87, 19.17], [1.46, 8.95, 19.17], [2.89, 1.64, 19.93], [0.03, 1.64, 19.93], [2.94, 4.3, 19.93], [5.8, 4.3, 19.93], [2.94, 10.24, 20.01], [5.8, 10.24, 20.01], [2.89, 7.58, 20.01], [0.03, 7.58, 20.01], [1.46, 3.01, 20.78], [4.37, 2.93, 20.78], [1.46, 11.84, 20.94], [4.37, 5.98, 20.94], [0.0, 8.91, 21.71], [2.92, 8.91, 21.71], [1.46, 1.7, 22.43], [4.37, 4.24, 22.43], [1.46, 4.28, 22.46], [4.37, 1.66, 22.46], [4.37, 7.6, 22.53], [1.46, 10.22, 22.53], [4.37, 10.18, 22.56], [1.46, 7.64, 22.56], [0.0, 2.97, 23.28], [2.92, 2.97, 23.28], [4.37, 0.04, 24.05], [1.46, 5.9, 24.05], [4.37, 8.87, 24.22], [1.46, 8.95, 24.22], [2.89, 1.64, 24.98], [0.03, 1.64, 24.98], [2.94, 4.3, 24.98], [5.8, 4.3, 24.98], [2.94, 10.24, 25.06], [5.8, 10.24, 25.06], [2.89, 7.58, 25.06], [0.03, 7.58, 25.06], [1.46, 3.01, 25.82], [4.37, 2.93, 25.82], [1.46, 11.84, 25.99], [4.37, 5.98, 25.99], [0.0, 8.91, 26.76], [2.92, 8.91, 26.76], [1.46, 1.71, 27.47], [4.37, 4.25, 27.47], [1.45, 4.29, 27.49], [4.37, 1.67, 27.49], [4.38, 7.61, 27.58], [1.46, 10.2, 27.59], [4.37, 10.15, 27.61], [1.46, 7.64, 27.6], [5.83, 2.99, 28.3], [2.91, 2.99, 28.3], [4.37, 0.02, 29.08], [1.46, 5.9, 29.13], [4.38, 8.82, 29.27], [1.46, 8.93, 29.26], [2.88, 1.64, 29.95], [0.02, 1.64, 29.96], [2.94, 4.3, 30.05], [5.79, 4.3, 30.04], [2.94, 10.22, 30.01], [5.81, 10.22, 30.01], [2.92, 7.55, 30.04], [0.0, 7.55, 30.04], [1.45, 3.0, 30.81], [4.36, 2.9, 30.84], [1.46, 11.71, 30.91], [4.39, 6.06, 31.23], [1.48, 1.6, 32.26], [4.36, 4.07, 32.56], [1.4, 4.07, 32.62], [4.35, 1.57, 32.44], [0.0, 2.71, 33.31], [2.88, 2.77, 33.34], [2.11, 9.85, 58.1], [0.18, 2.25, 56.85], [4.96, 0.19, 57.09], [0.63, 10.39, 56.37], [2.19, 2.53, 55.68], [3.67, 0.66, 55.12], [2.02, 10.87, 54.45], [3.52, 9.03, 53.98], [4.98, 1.3, 53.2], [0.59, 11.36, 52.62], [4.98, 9.56, 52.0], [3.51, 1.82, 51.38], [2.03, 0.04, 50.77], [3.52, 10.12, 50.16], [4.92, 2.41, 49.53], [0.61, 0.64, 48.92], [4.95, 10.72, 48.3], [0.59, 8.94, 47.68], [2.06, 1.2, 47.07], [3.51, 11.28, 46.45], [2.03, 9.5, 45.84], [0.61, 1.76, 45.22], [4.92, 11.87, 44.6], [0.61, 10.09, 43.98], [2.03, 2.36, 43.36], [3.51, 0.58, 42.75], [2.06, 10.65, 42.14], [3.51, 8.85, 41.52], [4.95, 1.13, 40.91], [0.61, 11.22, 40.29], [4.92, 9.44, 39.67], [3.34, 1.64, 39.23], [2.06, 11.67, 38.5], [3.47, 9.88, 37.81], [5.0, 2.18, 37.57], [0.52, 0.38, 36.82], [4.84, 10.58, 35.97], [4.45, 3.09, 35.49], [1.5, 0.79, 34.73], [3.86, 0.78, 35.12], [5.03, 3.91, 58.1], [3.09, 8.19, 56.85], [2.04, 6.13, 57.09], [3.54, 4.45, 56.37], [5.11, 8.47, 55.68], [0.76, 6.6, 55.12], [4.94, 4.93, 54.45], [0.61, 3.09, 53.98], [2.07, 7.24, 53.2], [3.51, 5.42, 52.62], [2.06, 3.62, 52.0], [0.59, 7.76, 51.38], [4.95, 5.98, 50.77], [0.61, 4.18, 50.16], [2.0, 8.35, 49.53], [3.52, 6.58, 48.92], [2.03, 4.78, 48.3], [3.51, 3.0, 47.68], [4.98, 7.14, 47.07], [0.59, 5.34, 46.45], [4.95, 3.56, 45.84], [3.52, 7.7, 45.22], [2.0, 5.93, 44.6], [3.52, 4.15, 43.98], [4.95, 8.3, 43.36], [0.59, 6.52, 42.75], [4.98, 4.71, 42.14], [0.59, 2.91, 41.52], [2.03, 7.07, 40.91], [3.52, 5.28, 40.29], [2.0, 3.5, 39.67], [0.61, 7.65, 38.99], [4.96, 5.84, 38.34], [0.63, 4.06, 37.74], [2.11, 8.06, 37.08], [3.67, 6.31, 36.32], [2.25, 4.38, 35.86], [0.23, 8.49, 35.72], [4.87, 6.99, 34.38], [0.11, 4.98, 34.99]], "relaxed_positions_A": [[0.0, 8.91, 6.7], [2.92, 8.91, 6.7], [4.37, 7.62, 7.34], [1.46, 10.2, 7.35], [4.37, 10.25, 7.37], [1.46, 7.57, 7.37], [4.37, 0.11, 9.02], [1.46, 5.83, 9.02], [4.37, 8.88, 9.09], [1.46, 8.94, 9.09], [2.9, 1.63, 9.92], [0.01, 1.63, 9.92], [2.92, 4.32, 9.92], [5.82, 4.31, 9.92], [2.94, 10.24, 9.91], [5.81, 10.24, 9.91], [2.89, 7.58, 9.91], [0.02, 7.58, 9.91], [1.46, 3.02, 10.69], [4.37, 2.92, 10.69], [1.46, 11.85, 10.86], [4.37, 5.97, 10.85], [5.83, 8.91, 11.62], [2.91, 8.91, 11.62], [1.46, 1.71, 12.34], [4.37, 4.23, 12.34], [1.46, 4.27, 12.36], [4.38, 1.67, 12.35], [4.37, 7.6, 12.44], [1.46, 10.22, 12.45], [4.37, 10.18, 12.46], [1.46, 7.64, 12.46], [0.0, 2.97, 13.19], [2.92, 2.97, 13.19], [4.37, 0.04, 13.96], [1.46, 5.9, 13.96], [4.37, 8.87, 14.12], [1.46, 8.95, 14.12], [2.89, 1.64, 14.88], [0.03, 1.64, 14.88], [2.94, 4.3, 14.88], [5.8, 4.3, 14.88], [2.94, 10.24, 14.96], [5.8, 10.24, 14.96], [2.89, 7.58, 14.96], [0.03, 7.58, 14.96], [1.46, 3.01, 15.73], [4.37, 2.93, 15.73], [1.46, 11.84, 15.89], [4.37, 5.98, 15.89], [0.0, 8.91, 16.66], [2.92, 8.91, 16.66], [1.46, 1.7, 17.38], [4.37, 4.24, 17.38], [1.46, 4.28, 17.41], [4.37, 1.66, 17.41], [4.37, 7.6, 17.48], [1.46, 10.22, 17.48], [4.37, 10.18, 17.51], [1.46, 7.64, 17.51], [0.0, 2.97, 18.23], [2.92, 2.97, 18.23], [4.37, 0.04, 19.01], [1.46, 5.9, 19.01], [4.37, 8.87, 19.17], [1.46, 8.95, 19.17], [2.89, 1.64, 19.93], [0.03, 1.64, 19.93], [2.94, 4.3, 19.93], [5.8, 4.3, 19.93], [2.94, 10.24, 20.01], [5.8, 10.24, 20.01], [2.89, 7.58, 20.01], [0.03, 7.58, 20.01], [1.46, 3.01, 20.78], [4.37, 2.93, 20.78], [1.46, 11.84, 20.94], [4.37, 5.98, 20.94], [0.0, 8.91, 21.71], [2.92, 8.91, 21.71], [1.46, 1.7, 22.43], [4.37, 4.24, 22.43], [1.46, 4.28, 22.46], [4.37, 1.66, 22.46], [4.37, 7.6, 22.53], [1.46, 10.22, 22.53], [4.37, 10.18, 22.56], [1.46, 7.64, 22.56], [0.0, 2.97, 23.28], [2.92, 2.97, 23.28], [4.37, 0.04, 24.05], [1.46, 5.9, 24.05], [4.37, 8.87, 24.22], [1.46, 8.95, 24.22], [2.89, 1.64, 24.98], [0.03, 1.64, 24.98], [2.94, 4.3, 24.98], [5.8, 4.3, 24.98], [2.94, 10.24, 25.06], [5.8, 10.24, 25.06], [2.89, 7.58, 25.06], [0.03, 7.58, 25.06], [1.46, 3.01, 25.82], [4.37, 2.93, 25.82], [1.46, 11.84, 25.99], [4.37, 5.98, 25.99], [0.0, 8.91, 26.76], [2.92, 8.91, 26.76], [1.46, 1.71, 27.46], [4.38, 4.25, 27.46], [1.46, 4.29, 27.49], [4.38, 1.66, 27.49], [4.37, 7.62, 27.58], [1.46, 10.19, 27.59], [4.37, 10.14, 27.63], [1.46, 7.66, 27.62], [5.83, 2.98, 28.31], [2.92, 2.98, 28.31], [4.38, 0.02, 29.09], [1.47, 5.9, 29.13], [4.37, 8.83, 29.29], [1.46, 8.92, 29.29], [2.9, 1.64, 29.95], [0.04, 1.63, 29.96], [2.95, 4.3, 30.04], [5.8, 4.3, 30.04], [2.93, 10.22, 30.02], [5.82, 10.21, 30.02], [2.92, 7.55, 30.04], [0.0, 7.55, 30.04], [1.47, 2.99, 30.81], [4.38, 2.9, 30.84], [1.46, 11.73, 30.9], [4.39, 6.04, 31.18], [1.52, 1.6, 32.27], [4.37, 4.08, 32.54], [1.44, 4.06, 32.62], [4.4, 1.59, 32.43], [0.04, 2.73, 33.33], [2.92, 2.78, 33.3], [2.07, 9.86, 58.14], [0.14, 2.26, 56.89], [4.91, 0.2, 57.13], [0.59, 10.4, 56.41], [2.15, 2.54, 55.72], [3.63, 0.68, 55.16], [1.98, 10.88, 54.49], [3.48, 9.04, 54.02], [4.94, 1.31, 53.24], [0.55, 11.38, 52.66], [4.94, 9.57, 52.04], [3.47, 1.83, 51.42], [1.99, 0.05, 50.81], [3.48, 10.14, 50.19], [4.88, 2.42, 49.57], [0.56, 0.65, 48.95], [4.9, 10.73, 48.33], [0.55, 8.95, 47.72], [2.02, 1.21, 47.11], [3.47, 11.29, 46.49], [1.99, 9.51, 45.88], [0.57, 1.77, 45.26], [4.88, 11.88, 44.64], [0.56, 10.11, 44.02], [1.99, 2.37, 43.4], [3.46, 0.59, 42.79], [2.02, 10.67, 42.17], [3.47, 8.87, 41.56], [4.9, 1.15, 40.95], [0.57, 11.23, 40.33], [4.88, 9.46, 39.71], [3.29, 1.64, 39.26], [2.01, 11.67, 38.52], [3.44, 9.89, 37.83], [4.96, 2.18, 37.64], [0.46, 0.4, 36.84], [4.8, 10.59, 35.98], [4.41, 3.03, 35.5], [1.44, 0.87, 34.78], [3.82, 0.75, 35.03], [4.98, 3.92, 58.14], [3.05, 8.2, 56.89], [2.0, 6.14, 57.13], [3.5, 4.46, 56.41], [5.07, 8.48, 55.72], [0.71, 6.62, 55.16], [4.9, 4.94, 54.49], [0.56, 3.1, 54.02], [2.03, 7.25, 53.24], [3.46, 5.44, 52.66], [2.02, 3.63, 52.04], [0.55, 7.77, 51.42], [4.9, 5.99, 50.81], [0.57, 4.2, 50.19], [1.96, 8.36, 49.57], [3.48, 6.59, 48.95], [1.99, 4.79, 48.33], [3.46, 3.01, 47.72], [4.94, 7.15, 47.11], [0.55, 5.35, 46.49], [4.9, 3.57, 45.88], [3.48, 7.71, 45.26], [1.96, 5.94, 44.64], [3.48, 4.17, 44.02], [4.9, 8.31, 43.4], [0.55, 6.53, 42.79], [4.94, 4.73, 42.17], [0.55, 2.93, 41.56], [1.99, 7.09, 40.95], [3.48, 5.29, 40.33], [1.96, 3.52, 39.71], [0.58, 7.66, 39.01], [4.92, 5.86, 38.38], [0.58, 4.06, 37.76], [2.09, 8.04, 37.12], [3.66, 6.27, 36.32], [2.17, 4.39, 35.86], [0.22, 8.48, 35.77], [4.81, 7.06, 34.38], [-0.04, 5.02, 35.07]], "largest_force_eV_per_A": 0.046}, "notes_on_the_results": {"warnings": ["The slab of CaNb₂O₄ carries a field, by which its levels are put 0.41 eV higher at the interface than in its middle. The values are less sure for that.", "Alone, the slab of CaNb₂O₄ has states deep in its gap, as a face that isn't fully reconstructed does. Its bare levels, the dipole and the work may therefore be far from a real surface's, and so may the line-up where the crystals hardly bond.", "The joined cell has rearranged, moving an atom of Cu in CuAlSe₂ by 1.7 Å, and another search could end elsewhere."]}, "run_times": ["structure search with the learned potential PET-MAD and D3 (220 atoms): 721 s on 16 vCPUs (AMD EPYC).", "r²SCAN+rVV10 potentials and edges of a bulk crystal in our DFT code, 2 runs (8 to 28 atoms): 7 to 12 s each on 16 vCPUs (AMD EPYC, Intel Xeon).", "HSE06 band edges of a bulk crystal in our DFT code (28 atoms): 9 s on 60 vCPUs (AMD EPYC).", "HSE06 band edges of a bulk crystal in our DFT code (8 atoms): 10 s on 16 vCPUs (AMD EPYC).", "r²SCAN+rVV10 relaxation of a slab in our DFT code, 7 runs (80 to 220 atoms): 179 to 2,896 s each on 16 vCPUs (AMD EPYC, Intel Xeon).", "r²SCAN+rVV10 single point of a slab in our DFT code, 7 runs (80 to 220 atoms): 74 to 1,275 s each on 16 vCPUs (AMD EPYC, Intel Xeon)."]}